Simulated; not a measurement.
{"film": "amorphous In–Ga–Zn oxide (In:Ga:Zn = 5:1:3)", "defect": "one H in an oxygen vacancy", "series": "Single H atoms in oxygen vacancies in amorphous In–Ga–Zn oxide (In:Ga:Zn = 5:1:3), from site to site", "method": "Plane-wave PAW DFT in our DFT code, at the one k-point (¼, ¼, ¼) and at the film's own fixed lattice. r²SCAN found the structures, with the middle of a smooth cutoff at 330 eV in the searches and then at 540 eV. HSE06, DD-PBE0 and HISS are single points at those structures, at 510 eV. DD-PBE0 has 1/ε∞ = 0.255 of exact exchange, by the film's calculated ε∞, and HISS is a double range-separated hybrid. An even number of electrons was relaxed without spin, and then tested for a lower magnetic state in r²SCAN, but in the hybrids only at saddles with a narrow gap. \"HSE06, relaxed\" is no single point, but has each structure converged again in HSE06. At each charge DFT relaxed starting structures about the site, and for a full shell that stayed there a learned potential proposed more. The lowest form at the site was taken, which needn't be the lowest in the cell. Where hops were searched, it then settled, step by step, into any lower minimum that it reaches with its electrons kept, either over less than 0.2 eV or, if that minimum is no hop away, by a way no higher than its lowest hop. Values are for the settled form unless they say otherwise. Only forms with the H on metal were searched, and a hydroxyl beside trapped electrons may lie lower. Further electrons count as the defect's if a metal within 4.2 Å of the H has a good share of them, so their trap may be a new bond beside it. Some starts at −1 moved metals or an O by 1 to 3 Å to make room for one, and how fast such a form arises is unknown. The learned potential followed up only the first round of those starts, and only where that gave a new or lower form. A hop moves an O or H by over 1.5 Å to another site, or changes what an H is bonded to. It keeps any trapped electrons at every minimum and saddle on its way, and in r²SCAN has a barrier back of at least 0.15 eV. Its barrier is r²SCAN's highest saddle over the start, with no zero-point energy or correction for images. Where it has several, those within 0.1 eV of that one were tested too, and some lower ones, as where its prefactor is large. Its rate adds the waiting time over any of them that lengthens the wait by a quarter or more in some method. An untested one may still be the slowest. A rate is along that one way, and counts no time in any minimum but the start. A hop's end may fall further. A single hop may be undone, so these aren't the activation energies of diffusion. Climbing-image nudged elastic bands (NEBs) ran towards the likeliest neighbouring minima. A saddle was sought at each hump, and any that converged was relaxed down both sides, until saddles, or NEBs with no hump, joined the two ends, or a few rounds had run. The lowest hops found are given, with each sort of end in turn. Rates are from harmonic transition-state theory with quantum modes and no thermal expansion, times Skodje and Truhlar's tunnelling factor for a parabolic barrier. A prefactor is one saddle's rate divided by exp(−barrier/kT), so it includes the zero-point energy, which the barrier leaves out. Every method's rate has r²SCAN's prefactor, in which any other mode within 15 cm⁻¹ of zero counts as 15. The modes are the whole cell's, at the lower cutoff. Structures and charges are r²SCAN's. In, Ga and Zn count as bonded to O within 2.65, 2.35 and 2.5 Å, and to H within 2.45, 2.2 and 2.25. A bond to O is broken or made if it passes that by 0.15 Å on both sides. Coordinates are in Å from the O, the vacant site, the H or the middle of two H.", "film's_making": "The film is modelled by 6 cubic, periodic and stoichiometric cells of 168 atoms, with no surface and no hydrogen of their own. A learned potential cooled each from a melt, at 10 K/ps from 1,900 to 700 K, at no pressure. 2 more of this film's cells were dropped for beginning to crystallise. r²SCAN relaxed the cells to zero pressure, though a cube keeps a shear stress of about 1 GPa, and aged them: it put a vacancy (neutral, and +2) or a proton at each O, or a hydride beside each metal atom, relaxed, undid that and relaxed again, and kept any form that was over 0.04 eV lower with no O–O or metal–metal bond. A wider search can still find lower ones. A sputtered or ALD film isn't made so, and its structure may differ.", "known_errors": "At 34 sites r²SCAN's search was repeated with twice the effort and another seed. Of their 50 lowest barriers, 37 stayed within 0.05 eV. The rest moved by a median of 24%, and three several-fold, mostly as the defect began in another form. At the full cutoff and with opposite finite differences, 12 hops' r²SCAN prefactors moved by 0.08 of a decade (root mean square; 20%), but the harmonic approximation itself wasn't tested. Converged again in cells eight times as large, in r²SCAN at the lower cutoff, 61 barriers moved by 0.10 eV (root mean square; 12% of their mean), and most where the defect rearranges the film widely. Nine more had saddles whose filled level lay over r²SCAN's conduction edge or within 0.3 eV of it, and at least four of those ionised. Even with their electrons kept at the defect, the nine fell by 25% on average (17% in HSE06 at those structures), and two by over 75%. At the same structures, 31 r²SCAN barriers differed in VASP by 0.05 eV (root mean square; 6%). Against the RPA at the same structures, 36 barriers of defects with H were on average 12% lower in r²SCAN, and 7 to 8% in HSE06 and DD-PBE0, while HISS's scattered by 12%. For 24 of bare vacancies, the root mean square difference was 5% in HSE06 and DD-PBE0, 10% in r²SCAN and 14% in HISS.", "lab_check": "We found no measured barrier or rate that is known to be this defect's, so these values are unchecked. Models of films' anneals and transistors' drift that were built on like calculations have missed their tests against measurements.", "cell": {"atoms": "In40 Ga8 Zn24 O96", "side_Å": 12.96, "film's_density_g/cm³": 6.31}, "site": "cell 3, site 164 (In3Ga), an O that was chosen at random, apart from its cell's others", "charges": [{"charge": "+1", "start": {"vacant_O_site_in_the_perfect_film": {"its_metals_(and_how_many_O_each_has)": "Ga at 1.88 Å (5 O), In at 2.16 Å (6 O), In at 2.18 Å (5 O), In at 2.23 Å (6 O)", "Bader_charge_e": -1.32, "electron's_potential_energy_over_the_mean_at_O_eV": 0.14}, "hydrogen_is": "H on metal", "hydrogen": [{"nearest_O_Å": 2.56, "its_metals": "Ga at 1.74 Å (4 O), In at 2.25 Å (5 O), In at 2.36 Å (5 O)", "Bader_charge_e": -0.54}]}, "search": "36 relaxations at neighbouring places, 13 NEBs and 18 saddles", "ionising": "It can give electrons to the conduction band, as it becomes a hydroxyl. In r²SCAN the lowest such way found has its top 1.10 eV over the start. That is only an upper bound, and has no rate, since the band lies well over its true edge at this k-point. That way is lower than any hop that was found at this charge, so in r²SCAN it would probably ionise first.", "hops": [{"hop": "H moves among the metals", "saddles_on_the_way": 2, "H_moves_Å": [3.75], "film's_change": {"furthest_move": "Ga by 0.68 Å", "move_over_0.5_Å": "1 Ga and 1 Zn", "bonds_broken": "1 Zn–O", "bonds_made": "1 Ga–O"}, "saddle": {"its_unstable_mode_moves_most": "H", "hydrogen": [{"nearest_O_Å": 2.352, "its_metals": "In at 1.73 Å (5 O)", "Bader_charge_e": -0.28}], "atoms_within_3.5_Å_of_the_moving_H_xyz": "H 0.00 0.00 0.00; In -1.59 0.48 0.47; O -0.63 -1.27 1.87; O -0.35 2.01 -1.18; Zn 2.19 -1.11 0.06; O 2.29 0.83 -0.38; O 0.99 -2.39 -0.82; Zn -0.26 -2.71 0.66; Ga 1.30 2.57 -0.54; O 2.23 -0.71 2.01; O -2.86 -0.51 -1.09; In 0.60 -0.10 3.18; O -0.42 -0.58 -3.17; Zn -0.58 1.37 -3.06", "imaginary_wavenumber_cm⁻¹": 228}, "end": {"hydrogen_is": "H on metal", "hydrogen": [{"nearest_O_Å": 2.286, "its_metals": "Zn at 1.73 Å (3 O), Ga at 1.88 Å (4 O), In at 2.11 Å (5 O)", "Bader_charge_e": -0.47}]}, "end_over_the_start_eV": {"r²SCAN": 1.08, "HSE06": 1.12, "DD-PBE0": 1.13, "HISS": 1.26, "HSE06, relaxed": 1.1}, "barrier_eV": {"r²SCAN": 1.31, "HSE06": 1.29, "DD-PBE0": 1.29, "HISS": 1.33, "HSE06, relaxed": 1.28}, "barrier's_range_across_methods": {"eV": 0.05, "percent_of_their_mean": 4}, "zero-point_change_eV": -0.01, "rates": {"100 °C": {"prefactor_THz": 46.0, "log10_of_the_rate_per_second": {"r²SCAN": -4.1, "HSE06": -3.8, "DD-PBE0": -3.8, "HISS": -4.3, "HSE06, relaxed": -3.6}, "range_in_decades": 0.7, "H's_rate_over_D's": 1.3}, "250 °C": {"prefactor_THz": 51.0, "log10_of_the_rate_per_second": {"r²SCAN": 1.0, "HSE06": 1.3, "DD-PBE0": 1.2, "HISS": 0.9, "HSE06, relaxed": 1.4}, "range_in_decades": 0.5, "H's_rate_over_D's": 1.3}, "400 °C": {"prefactor_THz": 54.0, "log10_of_the_rate_per_second": {"r²SCAN": 3.9, "HSE06": 4.1, "DD-PBE0": 4.0, "HISS": 3.8, "HSE06, relaxed": 4.2}, "range_in_decades": 0.4, "H's_rate_over_D's": 1.3}}}]}], "note_on_the_runs": "A run of rough relaxations has up to four, with the time of all and the steps of the longest.", "run_times": ["rough r²SCAN relaxations of a search, in our DFT code, 9 runs (168 atoms): 396 to 632 s each on 8 vCPUs (AMD EPYC).", "rough r²SCAN bands, with their saddles and descents, in our DFT code, 13 runs (168 atoms): 106 to 1,543 s each on 8 vCPUs (AMD EPYC).", "r²SCAN saddle search and single point, in our DFT code, 2 runs (168 atoms): 190 to 535 s each on 8 vCPUs (AMD EPYC, Intel Xeon).", "single points in HSE06, DD-PBE0, HISS, with the search for lower states, in our DFT code, 2 runs (168 atoms): 37 to 38 s each on one H200.", "HSE06 saddle search and single point, in our DFT code (168 atoms): 29 s on one H200.", "r²SCAN relaxation and single point, in our DFT code (168 atoms): 165 s on 8 vCPUs (AMD EPYC).", "HSE06 relaxation and single point, in our DFT code (168 atoms): 21 s on one H200.", "the whole cell's rough r²SCAN force constants, by finite differences, in our DFT code, 2 runs (168 atoms): 162 to 196 s each on one H200."]}